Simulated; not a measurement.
{"property": "nucleation of a metal on a surface: a small cluster, flat against heaped", "metal": "Mo", "atoms": 3, "substrate": "Pt(111)", "series": ["Mo clusters on Pt(111), by the number of atoms", "Clusters of 3 atoms on Pt(111), by the metal", "Clusters of 3 Mo atoms, by the substrate"], "slab": "The slab was cut from the bulk crystal, and its lowest 32 atoms are held. Its cell has 64 atoms.", "method": "Plane-wave PAW DFT, with a dipole correction, a 3×3 k-mesh and 0.15 eV of Gaussian smearing, from which the energies are extrapolated to none. r²SCAN+rVV10 (cutoff 570 eV) chose the structures. RPBE (420 eV) and PBEsol (420 eV) relaxed those again wherever they give a value, with no wider search. Each of these has its own lattice constant. In the DFT code each final energy had a search for lower electronic states with collinear spins, which doesn't try every magnetic order. There is no spin–orbit, zero-point or thermal term, and no vibrations were calculated. The free atom is in each method's lowest state, which needn't be the real atom's.", "search": "The learned potentials PET-MAD-S v1.6.0 and PET-OMat-S v1.0.0 (with D3) relaxed 200 random, grown and altered starts, and any that split or came within 4.3 Å of its periodic image was dropped. r²SCAN+rVV10 at 450 eV on a 2×2 k-mesh shifted off Γ began to relax 5 of their low structures, and went on with 2, of which 1 had the full settings. A potential also chose some of the relaxations' steps, but every structure here ends on DFT's own forces (at most 0.06 eV/Å, or 0.08 in the other relaxed methods).", "definitions": "A cluster is heaped if an atom sits on top of others, or stands over 1.2 Å above one and clearly further from the slab, so an upright one counts. Any other is called flat, and can be tilted, puckered or even three-dimensional. Either may be a saddle. One under which a bond of the slab has parted counts apart, as reacted. Reactions, alloying and defects weren't searched for. But for their difference, the energies are of the lower of flat and heaped, and a positive binding is a gain.", "known_errors": "This method missed our own marks against measurements. In r²SCAN+rVV10, dimers' binding on metals had a median error of 47% (0.09 eV; always guessing the measured median gives 34%), too strong in 6 of 14, with the right sign in 10 of 11 changes over 0.1 eV. Lone atoms' binding, nearly all on metals, had a median error of 26% (0.53 eV; always guessing the measured median gives 15%), too strong in 21 of 26, with the right sign in 48 of 62 changes over 0.1 eV. Whether the flat cluster of six is the lower gave the observed wetting in 50 of 59 pairs, and wrongly said 'wets' in 9 and 'does not wet' in 0, while guessing that metals alone are wetted gets 50. No nitride, silica or passivated face was among these. A search of twice the effort from another seed, on 25 random pairs of this sort, ended over 0.1 eV lower for 8 of 129 structures and as much higher for 1 (by at most 1.2 eV, or 11% of that one's binding against free atoms). It found 6 forms that the first hadn't, and missed 3. With a denser mesh (and a metal one layer thicker) or a wider sheet, the binding per atom of 12 clusters of four against free atoms moved by at most 0.09 eV (2%). Heaped less flat moved by at most 0.11 eV (10% of its mean size), but for one case whose new search missed the lowest heap, by 2.0 eV.", "doubts": ["Some of these results are doubtful; see the notes after them."], "energies_eV": {"binding per atom, against lone adatoms": {"r²SCAN+rVV10": 0.44, "RPBE": 0.38, "PBEsol": 0.56}, "binding of the last atom, against a lone adatom": {"r²SCAN+rVV10": 1.04, "RPBE": 0.92, "PBEsol": 1.22}, "energy per atom over the bulk metal": {"r²SCAN+rVV10": 1.04, "RPBE": 0.97, "PBEsol": 1.12}, "binding per atom, against free atoms": {"r²SCAN+rVV10": 4.94, "RPBE": 4.68, "PBEsol": 6.0}}, "agreement_on_the_sign": {"binding per atom, against lone adatoms": "all 3 methods agree"}, "forms_not_found": {"heaped": "The potentials' search gave no heaped structure, so DFT tried none."}, "structures_in_r²SCAN+rVV10": {"surface_cell_ang": [[11.1, 0.0], [5.55, 9.62]], "flat": {"shape": "planar", "raised_atoms": 0, "distances_between_neighbours_ang": [2.39, 2.39, 2.39], "each_atom's_nearest_in_the_slab_ang": ["Pt 2.56, Pt 2.57, Pt 2.68", "Pt 2.56, Pt 2.56, Pt 2.68", "Pt 2.56, Pt 2.57, Pt 2.68"], "heights_over_the_clean_slab's_highest_atom_but_H_ang": [2.0, 2.0, 2.0], "largest_move_of_a_slab_atom_but_H_ang": 0.14, "bader_charge_e": 1.84, "atoms'_Hirshfeld_moments_muB": [0.0, 0.0, 0.0], "moment_of_the_cell_muB": 0.0, "work_function_eV": 4.09, "binding_within_the_cluster_lifted_off_and_frozen_eV": 3.48, "binding_of_that_frozen_cluster_to_the_slab_eV": 11.35, "distance_to_its_periodic_image_ang": 8.7, "atoms_from_its_middle_ang": ["Mo 0.00 -1.38 0.00", "Mo 1.20 0.69 0.00", "Mo -1.20 0.69 0.00"], "nearest_slab_atoms_ang": ["Pt 1.51 -0.87 -2.01", "Pt 0.00 1.74 -2.01", "Pt -1.50 -0.87 -2.01", "Pt -2.84 1.64 -1.89", "Pt 2.84 1.64 -1.89", "Pt 0.00 -3.28 -1.89"]}}, "lone_adatom": {"binding_against_the_free_atom_eV": {"r²SCAN+rVV10": 4.5, "RPBE": 4.3, "PBEsol": 5.44}, "in_r²SCAN+rVV10": {"each_atom's_nearest_in_the_slab_ang": ["Pt 2.32, Pt 2.32, Pt 2.32"], "heights_over_the_clean_slab's_highest_atom_but_H_ang": [1.55], "largest_move_of_a_slab_atom_but_H_ang": 0.28, "bader_charge_e": 1.04, "atoms'_Hirshfeld_moments_muB": [0.0], "moment_of_the_cell_muB": 0.0, "work_function_eV": 4.85}}, "free_atom's_unpaired_electrons": {"r²SCAN+rVV10": 6.0, "RPBE": 6.0, "PBEsol": 6.0}, "bulk_metal_cohesive_energy_eV": {"r²SCAN+rVV10": 5.99, "RPBE": 5.65, "PBEsol": 7.12}, "clean_slab_in_r²SCAN+rVV10": {"work_function_eV": 5.83}, "other_runs": "Those of the lone adatom, the clean slab and the other references are in this pair's record of two atoms, and each smaller cluster's in its own.", "notes_on_the_results": {"doubts": ["The program questioned the state or energy of the lone adatom in r²SCAN+rVV10 (unconfirmed_nonmagnetic_state), the flat cluster of 2 in r²SCAN+rVV10 (unconfirmed_nonmagnetic_state), the flat cluster in r²SCAN+rVV10 (unconfirmed_nonmagnetic_state) and the clean slab in r²SCAN+rVV10 (unconfirmed_nonmagnetic_state)."]}, "run_times": ["search for a cluster's structures on the learned potential PET-MAD-S v1.6.0 (67 atoms): 581 s on 8 vCPUs (AMD EPYC).", "search for a cluster's structures on the learned potential PET-OMat-S v1.0.0 (67 atoms): 156 s on 8 vCPUs (Intel Xeon).", "r²SCAN+rVV10 points of a first look at a cluster (first steps chosen on PET-MAD-S v1.6.0, corrected to them), in the DFT code, 2 runs (67 atoms): 246 to 361 s each on 8 vCPUs (AMD EPYC, Intel Xeon).", "r²SCAN+rVV10 points of a first look at a cluster (first steps chosen on PET-OMat-S v1.0.0, corrected to them), in the DFT code, 3 runs (67 atoms): 377 to 561 s each on 8 vCPUs (AMD EPYC, Intel Xeon).", "r²SCAN+rVV10 points that relax a cluster (first steps chosen on PET-MAD-S v1.6.0, corrected to them), in the DFT code (67 atoms): 68 s on 8 vCPUs (Intel Xeon).", "r²SCAN+rVV10 points that relax a cluster, with the search for lower states (first steps chosen on PET-MAD-S v1.6.0, corrected to them), in the DFT code (67 atoms): 1,785 s on 16 vCPUs (AMD EPYC).", "RPBE points that relax a cluster, with the search for lower states (first steps chosen on PET-MAD-S v1.6.0, corrected to them), in the DFT code (67 atoms): 334 s on 16 vCPUs (AMD EPYC).", "PBEsol points that relax a cluster, with the search for lower states (first steps chosen on PET-MAD-S v1.6.0, corrected to them), in the DFT code (67 atoms): 531 s on 16 vCPUs (Intel Xeon).", "r²SCAN+rVV10 single points of a cluster lifted off its slab, with the search for lower states, in the DFT code (3 atoms): 307 s on 8 vCPUs (Intel Xeon)."]}